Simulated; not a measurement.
{"property": "nucleation of a metal on a surface: a small cluster, flat against heaped", "metal": "Zn", "atoms": 6, "substrate": "a free monolayer of MoS₂, with one top S in 16 missing", "series": ["Zn clusters on a free monolayer of MoS₂, with one top S in 16 missing, by the number of atoms", "Clusters of 6 atoms on a free monolayer of MoS₂, with one top S in 16 missing, by the metal", "Clusters of 6 Zn atoms, by the substrate"], "slab": "The sheet has the bulk crystal's lattice, and one atom is held so that it can't drift. Its cell has 47 atoms.", "method": "Plane-wave PAW DFT, with a dipole correction, a 2×2 k-mesh and 0.03 eV of Gaussian smearing, from which the energies are extrapolated to none. r²SCAN+rVV10 (cutoff 450 eV) chose the structures. PBEsol (420 eV) and rev-vdW-DF2 (420 eV) relaxed those again wherever they give a value, with no wider search. All are on r²SCAN+rVV10's lattice. HSE06+D3(BJ) (420 eV) gives single points on r²SCAN+rVV10's structures. In the DFT code each final energy had a search for lower electronic states with collinear spins, which doesn't try every magnetic order. There is no spin–orbit, zero-point or thermal term, and no vibrations were calculated. The free atom is in each method's lowest state, which needn't be the real atom's.", "search": "The learned potentials PET-MAD-S v1.6.0 and PET-OMat-S v1.0.0 (with D3) and a third one relaxed 570 random, grown and altered starts, and any that split or came within 4.3 Å of its periodic image was dropped. r²SCAN+rVV10 at 450 eV on a 1×1 k-mesh shifted off Γ began to relax 20 of their low structures, and went on with 8, of which 3 had the full settings. A potential also chose some of the relaxations' steps, but every structure here ends on DFT's own forces (at most 0.06 eV/Å, or 0.08 in the other relaxed methods).", "definitions": "A cluster is heaped if an atom sits on top of others, or stands over 1.2 Å above one and clearly further from the slab, so an upright one counts. Any other is called flat, and can be tilted, puckered or even three-dimensional. Either may be a saddle. One under which a bond of the slab has parted counts apart, as reacted. Reactions, alloying and defects weren't searched for. But for their difference, the energies are of the lower of flat and heaped, and a positive binding is a gain.", "known_errors": "This method missed our own marks against measurements. In r²SCAN+rVV10, dimers' binding on metals had a median error of 47% (0.09 eV; always guessing the measured median gives 34%), too strong in 6 of 14, with the right sign in 10 of 11 changes over 0.1 eV. Lone atoms' binding, nearly all on metals, had a median error of 26% (0.53 eV; always guessing the measured median gives 15%), too strong in 21 of 26, with the right sign in 48 of 62 changes over 0.1 eV. Whether the flat cluster of six is the lower gave the observed wetting in 50 of 59 pairs, and wrongly said 'wets' in 9 and 'does not wet' in 0, while guessing that metals alone are wetted gets 50. No nitride, silica or passivated face was among these. A search of twice the effort from another seed, on 25 random pairs of this sort, ended over 0.1 eV lower for 8 of 129 structures and as much higher for 1 (by at most 1.2 eV, or 11% of that one's binding against free atoms). It found 6 forms that the first hadn't, and missed 3. With a denser mesh (and a metal one layer thicker) or a wider sheet, the binding per atom of 12 clusters of four against free atoms moved by at most 0.09 eV (2%). Heaped less flat moved by at most 0.11 eV (10% of its mean size), but for one case whose new search missed the lowest heap, by 2.0 eV.", "doubts": ["The lone adatom sits in the cell's one vacancy, so a binding against lone adatoms or smaller clusters sets one cluster on one vacancy against parts that each have their own. It's far weaker than the binding of an atom that arrives over the perfect sheet, and a negative value doesn't mean that the atoms repel.", "Some of these results are doubtful; see the notes after them."], "energies_eV": {"heaped less flat, for the whole cluster (positive if flat is lower)": {"r²SCAN+rVV10": -1.21, "PBEsol": -1.5, "rev-vdW-DF2": -0.73, "HSE06+D3(BJ)": -1.2}, "binding per atom, against lone adatoms": {"r²SCAN+rVV10": -0.14, "PBEsol": -0.06, "rev-vdW-DF2": -0.02, "HSE06+D3(BJ)": -0.53}, "binding of the last atom, against a lone adatom": {"r²SCAN+rVV10": -0.23, "PBEsol": -0.03, "rev-vdW-DF2": -0.49}, "energy per atom over the bulk metal": {"r²SCAN+rVV10": 0.73, "PBEsol": 0.68, "rev-vdW-DF2": 0.6}, "binding per atom, against free atoms": {"r²SCAN+rVV10": 0.95, "PBEsol": 0.91, "rev-vdW-DF2": 0.51, "HSE06+D3(BJ)": 0.99}, "binding against two clusters, of 4 and 2 atoms": {"r²SCAN+rVV10": -0.27, "PBEsol": 0.15, "rev-vdW-DF2": -0.62, "HSE06+D3(BJ)": -0.8}, "binding against two clusters, of 3 and 3 atoms": {"r²SCAN+rVV10": -0.39, "PBEsol": 0.0, "rev-vdW-DF2": -0.73}}, "agreement_on_the_sign": {"heaped less flat, for the whole cluster (positive if flat is lower)": "all 4 methods agree", "binding per atom, against lone adatoms": "too close to tell, as a value is within 0.04 eV of zero"}, "structures_in_r²SCAN+rVV10": {"surface_cell_ang": [[12.69, 0.0], [-6.35, 10.99]], "flat": {"shape": "planar", "raised_atoms": 0, "distances_between_neighbours_ang": [2.45, 2.45, 2.46, 2.46, 2.54, 2.54, 3.06, 3.21, 3.22], "each_atom's_nearest_in_the_slab_ang": ["S 2.75", "S 2.45, S 2.79", "S 2.86", "S 2.54", "S 2.87", "S 2.45, S 2.80"], "heights_over_the_clean_slab's_highest_atom_but_H_ang": [2.41, 2.01, 2.58, 2.2, 2.61, 2.02], "largest_move_of_a_slab_atom_but_H_ang": 0.07, "bader_charge_e": 1.46, "atoms'_Hirshfeld_moments_muB": [0.0, 0.0, 0.0, 0.0, 0.0, 0.0], "moment_of_the_cell_muB": 2.0, "highest_filled_and_lowest_empty_level_on_the_mesh_from_the_vacuum_eV": [-3.98, -3.43], "binding_within_the_cluster_lifted_off_and_frozen_eV": 1.2, "binding_of_that_frozen_cluster_to_the_slab_eV": 3.3, "distance_to_its_periodic_image_ang": 7.7, "atoms_from_its_middle_ang": ["Zn 0.00 1.22 0.11", "Zn 2.51 1.35 -0.29", "Zn -2.29 -1.05 0.27", "Zn 0.00 -1.83 -0.10", "Zn 2.28 -1.03 0.30", "Zn -2.51 1.34 -0.29"], "nearest_slab_atoms_ang": ["S 3.26 2.47 -2.33", "S -3.25 2.47 -2.33", "S 0.01 -3.01 -2.35", "S 0.01 2.47 -2.34", "S 1.59 -0.26 -2.38", "S -1.57 -0.26 -2.38", "S -3.16 -3.00 -2.32", "S 3.17 -3.00 -2.32"]}, "heaped": {"shape": "three-dimensional", "raised_atoms": 3, "distances_between_neighbours_ang": [2.46, 2.47, 2.47, 2.5, 2.56, 2.57, 2.58, 2.58, 2.6, 2.61, 2.67, 2.73], "each_atom's_nearest_in_the_slab_ang": ["Mo 2.55, Mo 2.55, Mo 2.58", "S 2.42", "S 2.47, S 2.47", "S 2.60, S 2.62", "S 2.42", "S 4.86"], "heights_over_the_clean_slab's_highest_atom_but_H_ang": [0.1, 2.01, 1.67, 1.83, 2.01, 3.72], "largest_move_of_a_slab_atom_but_H_ang": 0.17, "bader_charge_e": 1.3, "atoms'_Hirshfeld_moments_muB": [0.0, 0.0, 0.0, 0.0, 0.0, 0.0], "moment_of_the_cell_muB": 0.0, "highest_filled_and_lowest_empty_level_on_the_mesh_from_the_vacuum_eV": [-4.53, -3.96], "binding_within_the_cluster_lifted_off_and_frozen_eV": 0.49, "binding_of_that_frozen_cluster_to_the_slab_eV": 5.23, "distance_to_its_periodic_image_ang": 9.2, "atoms_from_its_middle_ang": ["Zn 0.00 0.05 -1.79", "Zn 1.77 0.01 0.12", "Zn 0.01 -1.85 -0.22", "Zn -0.01 1.85 -0.06", "Zn -1.77 -0.01 0.12", "Zn 0.00 -0.04 1.83"], "nearest_slab_atoms_ang": ["S -3.12 0.05 -1.89", "S 3.13 0.05 -1.89", "S 1.56 -2.75 -1.91", "S -1.55 -2.75 -1.91", "Mo -1.63 0.98 -3.52", "Mo 1.63 0.98 -3.52", "Mo 0.00 -1.86 -3.52", "S -1.56 2.77 -1.93", "S 1.57 2.77 -1.93", "S 0.00 0.03 -5.00"]}}, "states_in_HSE06+D3(BJ)": {"flat": {"moment_of_the_cell_muB": 2.0, "highest_filled_and_lowest_empty_level_on_the_mesh_from_the_vacuum_eV": [-4.24, -3.1]}, "heaped": {"moment_of_the_cell_muB": 0.0, "highest_filled_and_lowest_empty_level_on_the_mesh_from_the_vacuum_eV": [-4.62, -3.6]}, "clean slab": {"band_edges_from_the_vacuum_on_a_3x3_mesh_through_Gamma_eV": [-6.25, -4.62]}, "D3's_part_of_heaped_less_flat_which_can_jump_with_coordination_eV": -0.3}, "lone_adatom": {"binding_against_the_free_atom_eV": {"r²SCAN+rVV10": 1.09, "PBEsol": 0.97, "rev-vdW-DF2": 0.53, "HSE06+D3(BJ)": 1.51}, "in_r²SCAN+rVV10": {"each_atom's_nearest_in_the_slab_ang": ["Mo 2.62, Mo 2.62, Mo 2.62"], "heights_over_the_clean_slab's_highest_atom_but_H_ang": [0.21], "largest_move_of_a_slab_atom_but_H_ang": 0.14, "bader_charge_e": 0.35, "atoms'_Hirshfeld_moments_muB": [0.2], "moment_of_the_cell_muB": 2.0, "highest_filled_and_lowest_empty_level_on_the_mesh_from_the_vacuum_eV": [-5.37, -4.62]}}, "free_atom's_unpaired_electrons": {"r²SCAN+rVV10": 0.0, "PBEsol": 0.0, "rev-vdW-DF2": 0.0, "HSE06+D3(BJ)": 0.0}, "bulk_metal_cohesive_energy_eV": {"r²SCAN+rVV10": 1.69, "PBEsol": 1.58, "rev-vdW-DF2": 1.1}, "clean_slab_in_r²SCAN+rVV10": {"band_edges_from_the_vacuum_on_a_3x3_mesh_through_Gamma_eV": [-6.02, -4.85]}, "other_runs": "Those of the lone adatom, the clean slab and the other references are in this pair's record of two atoms, and each smaller cluster's in its own.", "notes_on_the_results": {"doubts": ["Only the heaped cluster has an atom in the vacancy, so heaped less flat is largely the vacancy's binding, and not a preference of shape.", "With 6 Zn a learned potential gave a lower structure that came too near its periodic image, such as an endless chain, so a larger cell may hold a lower and longer shape."]}, "run_times": ["relaxations with a learned potential, and not DFT, 5 runs (53 atoms): 1 to 15 s each on one shared H100.", "search for a cluster's structures on the learned potential PET-MAD-S v1.6.0 (53 atoms): 446 s on 8 vCPUs (AMD EPYC).", "search for a cluster's structures on the learned potential PET-OMat-S v1.0.0 (53 atoms): 240 s on 8 vCPUs (Intel Xeon).", "r²SCAN+rVV10 points of a first look at a cluster, in the DFT code, 6 runs (53 atoms): 10 to 16 s each on one H100.", "r²SCAN+rVV10 points of a first look at a cluster (first steps chosen on PET-MAD-S v1.6.0, corrected to them), in the DFT code, 5 runs (53 atoms): 18 to 26 s each on one H100.", "r²SCAN+rVV10 points of a first look at a cluster (first steps chosen on PET-OMat-S v1.0.0, corrected to them), in the DFT code, 9 runs (53 atoms): 16 to 21 s each on one H100.", "r²SCAN+rVV10 points that relax a cluster, in the DFT code, 4 runs (53 atoms): 10 to 24 s each on one H100.", "r²SCAN+rVV10 points that relax a cluster (first steps chosen on PET-OMat-S v1.0.0, corrected to them), in the DFT code, 3 runs (53 atoms): 17 to 23 s each on one H100.", "r²SCAN+rVV10 points that relax a cluster, with the search for lower states, in the DFT code, 3 runs (53 atoms): 22 to 55 s each on one H100.", "PBEsol points that relax a cluster, with the search for lower states, in the DFT code, 2 runs (53 atoms): 16 to 24 s each on one H100.", "rev-vdW-DF2 points that relax a cluster, with the search for lower states, in the DFT code, 2 runs (53 atoms): 23 to 34 s each on one H100.", "HSE06+D3(BJ) single point of a cluster on its slab, with the search for lower states, in the DFT code, 2 runs (53 atoms): 33 to 42 s each on one H100.", "r²SCAN+rVV10 single points of a cluster lifted off its slab, with the search for lower states, in the DFT code, 2 runs (6 atoms): 13 to 21 s each on one H100."]}